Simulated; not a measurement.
{"material": "amorphous Si₈₉Al₁₁ oxynitride with 30% N", "family": "silicate, aluminate and oxynitride glasses", "design": {"Al": 11, "Mg": 0, "Sr": 0, "La": 0, "Y": 0, "Sc": 0, "Ta": 0, "Ti": 0, "nitrogen": 30}, "nominal_atomic_percent": {"Si": 33.07, "Al": 4.09, "O": 43.99, "N": 18.85}, "method": "One small cell of this glass, which a learned potential quenched from the melt. r²SCAN in the DFT code relaxed the atoms without spin, in a cell whose volume the potential had set, and HSE06 was run on the result. A gap lies between a cell's highest filled and lowest empty levels at Γ, so tail and defect states count. The formation energy is from the elements' crystals and O₂ and N₂ molecules, with no correction. The quench is many orders of magnitude faster than any real melt's, and the glass has no hydrogen or pores, so a deposited film may be denser or lighter. This composition may crystallise, unmix or lose nitrogen when it is really melted.", "check_against_measurements": "None of these values has been checked against measurements.", "atoms_in_the_cell": {"Al": 3, "N": 15, "O": 36, "Si": 27}, "shows_crystalline_order": false, "formation_energy_ev_per_atom": -2.278, "r2scan_gap_ev": 4.037, "hse06_gap_ev": 5.01, "relaxation": {"converged": true, "steps": 6, "energy_change_ev": -0.103, "largest_force_left_ev_per_angstrom": 0.058}, "structure_from_the_learned_potential": {"cubic_cell_side_angstrom": 10.163, "positions_angstrom": {"Al": [[5.202, 6.351, 6.804], [4.371, 3.498, 8.812], [4.639, 7.108, 9.786]], "N": [[4.954, 7.368, 5.282], [5.516, 3.859, 1.762], [4.386, 6.615, 1.447], [2.974, 4.482, 2.473], [8.942, 8.893, 7.06], [1.035, 9.665, 3.254], [3.371, 9.004, 6.847], [2.565, 1.842, 3.701], [4.94, 0.209, 8.577], [2.445, 4.596, 4.909], [6.158, 2.845, 8.421], [7.318, 10.116, 8.78], [3.394, 6.085, 7.171], [3.782, 2.457, 0.112], [6.265, 9.445, 6.37]], "O": [[4.41, 10.139, 4.648], [10.13, 2.11, 3.249], [6.402, 1.601, 0.509], [1.346, 8.022, 1.087], [9.598, 6.413, 0.232], [0.019, 7.847, 4.918], [8.544, 9.788, 4.46], [1.098, 7.565, 7.403], [8.862, 3.666, 7.782], [9.468, 3.729, 5.3], [7.57, 7.528, 5.035], [4.295, 5.08, 9.756], [1.207, 2.847, 9.337], [6.062, 8.181, 2.984], [5.389, 8.596, 0.405], [1.945, 6.985, 3.367], [7.468, 5.276, 9.197], [5.674, 7.537, 8.219], [4.874, 1.168, 2.385], [9.142, 3.681, 0.159], [7.983, 3.549, 3.185], [6.299, 5.555, 3.771], [1.074, 4.52, 7.185], [6.374, 5.059, 6.902], [0.303, 4.817, 3.168], [2.266, 0.481, 9.03], [9.255, 6.094, 6.662], [9.562, 8.962, 9.8], [3.177, 8.075, 9.053], [9.498, 1.24, 8.688], [1.505, 1.255, 1.247], [9.211, 8.2, 2.294], [3.521, 8.943, 2.387], [3.461, 3.474, 7.336], [7.678, 5.49, 1.598], [4.65, 2.8, 4.393]], "Si": [[7.786, 9.023, 5.721], [9.531, 3.553, 3.68], [9.751, 4.575, 6.62], [1.253, 1.176, 2.859], [2.24, 1.774, 10.063], [6.838, 4.551, 2.616], [6.238, 1.256, 9.105], [4.185, 1.297, 3.819], [9.915, 7.91, 0.82], [4.225, 4.976, 1.346], [2.624, 4.656, 6.64], [7.089, 4.19, 8.046], [3.213, 3.455, 3.892], [8.512, 5.217, 0.269], [4.698, 8.993, 5.721], [1.843, 5.382, 3.443], [5.106, 2.265, 1.215], [9.768, 2.778, 9.105], [8.943, 9.826, 8.573], [2.013, 8.398, 2.52], [9.929, 7.592, 6.507], [9.72, 8.889, 3.722], [3.425, 9.718, 8.437], [2.688, 7.552, 7.483], [6.108, 9.185, 8.067], [6.222, 7.115, 4.202], [4.881, 8.158, 1.869]]}}, "structure_relaxed_by_dft": {"cubic_cell_side_angstrom": 10.163, "positions_angstrom": {"Al": [[5.208, 6.363, 6.796], [4.361, 3.495, 8.803], [4.62, 7.113, 9.807]], "N": [[4.953, 7.355, 5.252], [5.518, 3.847, 1.764], [4.43, 6.593, 1.443], [2.971, 4.472, 2.473], [8.938, 8.906, 7.067], [1.018, 9.666, 3.248], [3.381, 8.993, 6.834], [2.572, 1.842, 3.713], [4.927, 0.211, 8.568], [2.436, 4.588, 4.909], [6.158, 2.838, 8.435], [7.3, 10.098, 8.8], [3.4, 6.073, 7.166], [3.812, 2.417, 0.093], [6.261, 9.434, 6.376]], "O": [[4.452, 10.154, 4.65], [10.141, 2.123, 3.248], [6.407, 1.562, 0.528], [1.348, 8.037, 1.08], [9.585, 6.445, 0.212], [0.019, 7.855, 4.926], [8.553, 9.812, 4.471], [1.093, 7.551, 7.398], [8.875, 3.678, 7.778], [9.5, 3.738, 5.294], [7.585, 7.555, 5.02], [4.268, 5.057, 9.75], [1.218, 2.833, 9.335], [6.078, 8.179, 2.969], [5.333, 8.615, 0.404], [1.937, 6.983, 3.356], [7.464, 5.279, 9.194], [5.654, 7.533, 8.23], [4.861, 1.16, 2.392], [9.169, 3.704, 0.135], [7.985, 3.543, 3.199], [6.334, 5.566, 3.76], [1.076, 4.546, 7.196], [6.355, 5.047, 6.92], [0.295, 4.824, 3.154], [2.254, 0.472, 9.034], [9.245, 6.102, 6.648], [9.563, 8.995, 9.812], [3.151, 8.079, 9.044], [9.463, 1.26, 8.702], [1.524, 1.273, 1.264], [9.218, 8.184, 2.308], [3.521, 8.922, 2.402], [3.453, 3.452, 7.322], [7.698, 5.473, 1.594], [4.651, 2.817, 4.395]], "Si": [[7.777, 9.041, 5.723], [9.535, 3.56, 3.674], [9.757, 4.582, 6.619], [1.261, 1.183, 2.876], [2.252, 1.761, 10.07], [6.845, 4.542, 2.611], [6.223, 1.246, 9.121], [4.189, 1.311, 3.839], [9.915, 7.929, 0.823], [4.218, 4.964, 1.346], [2.622, 4.643, 6.636], [7.077, 4.178, 8.059], [3.21, 3.452, 3.893], [8.52, 5.228, 0.257], [4.7, 8.98, 5.703], [1.836, 5.378, 3.438], [5.122, 2.247, 1.231], [9.786, 2.789, 9.097], [8.921, 9.838, 8.586], [2.011, 8.399, 2.524], [9.918, 7.599, 6.508], [9.709, 8.899, 3.729], [3.421, 9.72, 8.426], [2.692, 7.539, 7.479], [6.086, 9.179, 8.065], [6.242, 7.122, 4.19], [4.886, 8.146, 1.871]]}}, "run_times": ["a learned potential's quench at 7 K/ps in LAMMPS, 4 melts to a run, 4 runs (398 to 401 atoms): 5,155 to 5,351 s each on 4 vCPUs (AMD EPYC).", "a learned potential's quench of 6 small cells in LAMMPS (81 atoms): 333 s on 4 vCPUs (AMD EPYC).", "r²SCAN relaxation, 6 runs (78 to 83 atoms): 16 to 47 s each on 16 vCPUs (AMD EPYC, Intel Xeon).", "r²SCAN single point, 6 runs (78 to 83 atoms): 5 to 10 s each on 16 vCPUs (AMD EPYC, Intel Xeon).", "HSE06 single point, 6 runs (78 to 83 atoms): 10 to 13 s each on 16 vCPUs (AMD EPYC)."]}